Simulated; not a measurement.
{"reaction": "TiI4 + H2O2 → Ti(OOH)I3 + HI", "what": "Protolysis in the gas: the OOH of H2O2 takes the place of I on Ti, and that leaves with its H.", "about": "One reaction of two uncharged molecules in the gas. The first is a precursor for atomic layer or chemical vapour deposition, a fragment of one or the product of its earlier exchanges, and the other a co-reactant, etchant, by-product or radical that it may meet. Such reactions run where doses overlap, and are only analogues of those on a surface. The reaction was listed by rule, so the same pair may react faster in another way, and its molecules may never have been made. Each is taken as a monomer, though some, such as BH3 and many of Al's, dimerise. Formulas show which atoms are joined, and no multiple bonds.", "method": {"program": "PySCF 2.15.1, in Gaussian basis sets with density fitting. Elements beyond Kr have scalar-relativistic core potentials, and lighter ones no relativity.", "search": "The learned potential OrbMol-v2 searched each molecule's shapes, conformers and spins. It sought the path from random guesses with the bonds half made, and by drawing the free molecules together, and followed each saddle down on both sides. Isomers of one complex are taken to interconvert freely.", "structures": "The lowest few forms of each molecule and the lowest path's saddles were relaxed in ωB97X-D3(BJ), in def2-TZVP with def2-SVP on C and H. So were that path's intermediates, and the reactants' complex and the deepest one where the potential binds them by over 34 kJ/mol, in one whole spin. That functional also gave the harmonic vibrations (by finite differences), the dipoles, the Mayer bond orders and the Hirshfeld charges, whose free atoms are spherical, spin-restricted Hartree–Fock ones.", "energies": "Single points on those structures in def2-TZVPD, with no counterpoise correction. ωB97M-V is the main method, and each molecule has the spin that is lowest in it. Open shells are unrestricted, and so is a singlet saddle, pair's complex or molecule with a partly filled d shell, where ωB97X-D3(BJ) finds that lower. Those states were tested for stability only in that functional, from which the others start. The d⁰ molecules of Cr, Ru and Os were tested too, unless a doubt says otherwise, but are taken as open shells only where all four functionals prefer that by 8 kJ/mol or more, since exact exchange favours it. Other singlet molecules are restricted and untested. r²SCAN has no exact exchange, and usually puts barriers too low. Spin–orbit coupling is left out, but for the levels of free O, OH and halogen atoms, which are from separate first-order PBE0 runs in our DFT code.", "CCSD(T)": "On restricted Hartree–Fock orbitals with a frozen core, in def2-TZVPP, plus MP2's change on going to def2-QZVPP. It isn't extrapolated to a complete basis. Transition metals' outer s and p shells, and the d shells of Ga to Br and In to I, are correlated in these valence bases with no counterpoise correction, which overbinds their saddles and complexes (by up to 26 kJ/mol, or 39%, in a few tests in MP2).", "thermal_terms": "Ideal gases at 1 bar, of rigid rotors with unscaled harmonic vibrations, each in one conformer. The entropy of modes under about 100 cm⁻¹ is damped by Grimme's formula. All the methods share these terms.", "rates": "Transition-state theory from the free reactants over each saddle, with Eckart's tunnelling. That is in series with their meeting, as hard spheres 5 Å across, and with the products' parting, by detailed balance with such a meeting (or for a single product, with its falling apart at kT/h). They're forward rates, in the limit of high pressure, with any complex in a steady state. An error of 10 kJ/mol changes one eightfold at 300 °C. The shared entropies' error can be tenfold too, and isn't in the spread."}, "known_errors": ["Against measurements on small molecules, ωB97M-V missed three of our five marks. Its reaction enthalpies are off by 7 kJ/mol on average (8%) in 27 cases with no transition metal, which passed, and by 20 (24%) in 14 with one, which missed. Its 16 rates of abstraction are off threefold on average, which passed. Its 12 other rates are off twentyfold, and their changes between like cases by 106%, which missed. The worst are its only two of transition metals: Ti(NMe2)4 with NH3 is ten million times too slow, for no known reason, and Fe(CO)4 with H2, which changes spin, 20,000 times too fast. Its 20 activation energies are off by 7 kJ/mol (42%), which missed. In that order CCSD(T), which lacks that Ti case, is off by 6%, 16%, elevenfold, eightfold and 21%. Four more cases have no calculated rate. Nearly all the rates are of silanes and germanes, and none is of Mo, W, Ru, Rh or Ir, nor of an exchange between centres, a silylation, an addition to an oxo or a transfer of O.", "In 47 random cases with a rate, most of them small, a separate search from other random starts gave one over ten times higher in 1 (2%), by 300,000 times, and over ten times lower in 2.", "DFT refines only the potential's lowest saddle for a stage, unless that fails. "], "molecules": {"TiI4": {"spin": "singlet", "reacting_bonds": ["Ti–I 2.49 Å, order 1.33"], "dipole_D": 0.0, "symmetry_number": 12}, "H2O2": {"spin": "singlet", "reacting_bonds": ["H–O 0.97 Å, order 0.98"], "dipole_D": 1.85, "symmetry_number": 2}, "Ti(OOH)I3": {"spin": "singlet", "reacting_bonds": ["Ti–O 1.83 Å, order 0.98; summed over that group's 2 donor atoms, 1.39"], "dipole_D": 1.99, "symmetry_number": 1}, "HI": {"spin": "singlet", "reacting_bonds": ["H–I 1.61 Å, order 0.99"], "dipole_D": 0.51, "symmetry_number": 1}}, "reaction_enthalpy_at_298_K_kJ_mol": {"ωB97M-V": -24.5, "PBE0-D3(BJ)": -8.9, "r²SCAN-D4": -26.0, "CCSD(T)": -10.4, "range": "17.1 kJ/mol, 98% of their mean size", "signs": "agree"}, "of_which_zero_point_kJ_mol": -10.4, "reaction_entropy_at_298_K_J_mol_K": 5.1, "ωB97M-V_reaction_free_energy_at_1_bar_kJ_mol": {"100 °C": -26.8, "200 °C": -27.9, "300 °C": -29.3, "400 °C": -30.9}, "paths": [{"whole_spin": "singlet", "tries": 272, "path": "The lowest found. A lower one may exist.", "stages": [{"saddle_between": "the reactants' complex and the products' complex, by descents in DFT", "imaginary_mode_cm-1": "537i", "enthalpy_over_the_free_reactants_at_298_K_kJ_mol": {"ωB97M-V": 7.0, "PBE0-D3(BJ)": 0.0, "r²SCAN-D4": -16.8, "CCSD(T)": 9.6, "range": "26.4 kJ/mol, 316% of their mean size", "signs": "differ"}, "of_which_zero_point_kJ_mol": -9.5, "entropy_at_298_K_J_mol_K": -159.4, "parting": ["Ti–I 3.69 Å, order 0.14", "H–O 1.19 Å, order 0.47"], "forming": ["Ti–O 2.00 Å, order 0.58; summed over that group's 2 donor atoms, 1.06", "H–I 1.92 Å, order 0.52"], "other_bonds_between_the_two": ["I–H 2.31 Å, order 0.23"], "charge_on_the_first_reactants_atoms_e": -0.11, "structure_Å": "Ti 0.00 0.00 0.00; I -2.04 1.44 0.20; I 0.63 -0.03 -2.41; I 1.82 1.22 1.17; I -2.32 -2.70 -0.93; O -0.61 -1.44 1.35; H -1.50 -1.82 1.03; O 0.28 -1.94 0.36; H -0.51 -2.48 -0.33"}], "lowest_complexes_found": [{"what": "the reactants' complex", "enthalpy_over_the_free_reactants_at_298_K_kJ_mol": {"ωB97M-V": -31.9, "PBE0-D3(BJ)": -30.9, "r²SCAN-D4": -31.4, "range": "1.0 kJ/mol, 3% of their mean size", "signs": "agree"}, "entropy_at_298_K_J_mol_K": -142.4, "parting": ["Ti–I 2.56 Å, order 1.15", "H–O 0.98 Å, order 0.92"], "forming": ["Ti–O 2.29 Å, order 0.30; summed over that group's 2 donor atoms, 0.34", "H–I 2.57 Å, order 0.09"], "charge_on_the_first_reactants_atoms_e": -0.12}]}], "rates": {"°C": [100, 200, 300, 400], "log10_rate_constant_cm3_per_molecule_and_s": {"ωB97M-V": [-15.7, -15.4, -15.1, -14.9], "PBE0-D3(BJ)": [-14.7, -14.6, -14.5, -14.4], "r²SCAN-D4": [-12.4, -12.8, -13.0, -13.1], "CCSD(T)": [-16.0, -15.6, -15.3, -15.1], "range": [3.6, 2.8, 2.3, 2.0]}, "ωB97M-V_log10_chance_per_collision": [-6.3, -6.0, -5.8, -5.6], "ωB97M-V_limited_at_300_°C_by": "a saddle", "ωB97M-V_tunnelling_factor_at_the_highest_saddle": [1.2, 1.1, 1.1, 1.1]}, "notes_on_the_results": {"doubts": ["TiI4 didn't converge in PW6B95-D3(BJ)."]}, "run_times": ["search over shapes, conformers and spins, with the learned potential OrbMol-v2, 4 runs (2 to 7 atoms): 7 to 23 s each on 4 vCPUs (AMD EPYC, Intel Xeon).", "ωB97X-D3(BJ) relaxations and vibrations, and single points in four functionals, in PySCF, 2 runs (5 to 7 atoms): 668 to 1,523 s each on 8 vCPUs (Intel Xeon).", "ωB97X-D3(BJ) relaxations and vibrations, and single points in four functionals, in PySCF, 2 runs (2 to 4 atoms): 11 to 23 s each on 4 vCPUs (AMD EPYC).", "search for a reaction's path, with the learned potential OrbMol-v2, 2 runs (9 atoms): 158 to 543 s each on 16 vCPUs (AMD EPYC, Intel Xeon).", "ωB97X-D3(BJ) saddle search and vibrations, and single points in four functionals, in PySCF (9 atoms): 2,973 s on 16 vCPUs (AMD EPYC).", "ωB97X-D3(BJ) relaxation of a complex, its vibrations, and single points in four functionals, in PySCF (9 atoms): 1,127 s on 16 vCPUs (AMD EPYC).", "CCSD(T) in a triple-zeta basis, and MP2 in that and a quadruple-zeta one, in PySCF (9 atoms): 6,048 s on 32 vCPUs (Intel Xeon).", "CCSD(T) in a triple-zeta basis, and MP2 in that and a quadruple-zeta one, in PySCF, 2 runs (5 to 7 atoms): 2,501 to 2,761 s each on 16 vCPUs (AMD EPYC).", "CCSD(T) in a triple-zeta basis, and MP2 in that and a quadruple-zeta one, in PySCF, 2 runs (2 to 4 atoms): 5 to 10 s each on 4 vCPUs (AMD EPYC)."]}